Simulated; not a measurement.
{"formula": "FrSbCl4", "space_group": "C2/m", "property": "effective masses", "method": {"name": "r²SCAN+rVV10 without spin–orbit coupling or phonons, as the bare bands' conductivity masses, averaged over each edge's carriers at 300 K", "program": "The DFT code and BoltzTraP2 26.3.1", "known_error": "In our tests against HSE06 with spin–orbit coupling, r²SCAN's mean masses were 8% off for the electrons of 12 semiconductors and 13% off for the holes of nine, which were mostly too light."}, "notes": ["A carrier's mass is the harmonic mean over directions.", "The distance to the next band is the least at one k-point, among the states within 0.1 eV of the edge.", "Spin–orbit coupling on its heavy atoms can change the masses markedly.", "Values are capped at 50 mₑ. A heavier mass is only rough, and the interpolation's noise can make it far too light.", "Coordinates of k are in the reciprocal axes of the conventional cell.", "The remaining notes are on the crystal's structure and ground state.", "Nearly all the compounds of Fr from which the hull is built are copies of like elements' compounds, so a missing competing phase is likelier than usual.", "The gap of a halide in r²SCAN+rVV10 is typically 25 to 35% too narrow, by our tests.", "With spin–orbit coupling a gap in r²SCAN+rVV10 is usually too narrow, so it needn't be nearer the real one than the gap without."], "caution": "Some of these results are doubtful; see the notes after them.", "values": {"electron_mass_mₑ": 1.7, "electron_masses_by_direction_mₑ": {"along b": 0.78, "at 20° from the normal to the ab plane": 2.4, "at 20° from a": 11}, "electron_density_of_states_mass_mₑ": 3.3, "effective_density_of_conduction_states_at_300_K_per_cm3": 1.5e+20, "conduction_bottom_at": "near k = (0.41, 0, 0.23)", "distance_to_the_next_conduction_band_eV": 0.02, "hole_mass_mₑ": 2.8, "hole_masses_by_direction_mₑ": {"along b": 0.99, "at 4° from a": 19, "at 4° from the normal to the ab plane": "over 50"}, "hole_density_of_states_mass_mₑ": 7.4, "effective_density_of_valence_states_at_300_K_per_cm3": 5e+20, "valence_top_at": "near k = (0.05, 0.47, 0.03)", "distance_to_the_next_valence_band_eV": 0.03}, "structure": {"cell": {"a": 12.494, "b": 7.359, "c": 8.969, "beta": 115.16}, "sites": [["Fr", "4i", 0.1157, 0, 0.3702], ["Sb", "4i", 0.3852, 0, 0.1072], ["Cl", "4g", 0, 0.2431, 0], ["Cl", "4i", 0.4274, 0, 0.6508], ["Cl", "8j", 0.1788, 0.2469, 0.7577]], "relaxed_in": "r²SCAN+rVV10", "starting_structure": "a guess, made by putting other elements into another crystal's structure, with its cell estimated from like compounds, by learned potentials and a fit to DFT's volumes"}, "ground_state": {"method": "r²SCAN+rVV10", "program": "dft", "energy_above_hull_meV_per_atom": 11, "magnetic_order": "none"}, "notes_on_the_results": {"notes": ["Holes, whose edge lies at a point near k = (0.05, 0.47, 0.03): 0.99 mₑ along b, 19.0 at 4° from a and 82 at 4° from the normal to the ab plane, with a harmonic mean of 2.80. Their density-of-states mass, with all bands and valleys, is 7.39 mₑ. At the edge's own wavevector, the next band lies 0.11 eV lower. Among the states within 0.1 eV of the edge, that vertical distance falls to about 0.03 eV.", "HSE06 puts the conduction bottom at zone-boundary point k = (0, 0, 0.5), so the electrons' masses may differ from these."]}, "run_times": {"this_property": ["r²SCAN+rVV10 single point with band energies, 5 runs (12 atoms, 24 k-points): from 18 s (bands at 270 k-points) to 70 s (bands at 250 k-points) on 16 vCPUs, summing to 4.2 min.", "r²SCAN+rVV10 single point with band energies (12 atoms, 24 k-points, bands at 2 k-points): 26 s on 4 vCPUs (Intel Xeon).", "BoltzTraP2, band interpolation and Boltzmann transport (12 atoms, 5 bands, 526 irreducible k-points): 4 s on 4 vCPUs (Intel Xeon).", "Together these used 68 vCPU-minutes."]}}